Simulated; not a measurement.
{"formula": "Ti2Nb3Ru", "space_group": "P6_3/mmc", "property": "plasma frequency and Fermi velocity", "method": {"name": "r²SCAN", "program": "The DFT code and BoltzTraP2 26.3.1", "known_error": "In our tests on 28 metals, its plasma frequencies missed the measured ones by 13% in the median and were mostly too high, most of all in the magnets Fe and FeSn, at 1.7 and 2.6 times the measured."}, "notes": ["BoltzTraP2 interpolated the bands from 198 irreducible k-points. The sums over the Fermi surface are at 300 K, without spin–orbit coupling. The plasma frequency is Drude's, unscreened. All electrons are taken to have one mean free path λ, which isn't calculated. Correlations that make electrons heavier are left out."], "values": {"plasma_frequency_eV": 3.11, "rms_fermi_velocity_1e5_m_per_s": 3.52, "resistivity_times_mean_free_path_1e-16_ohm_m2": 19.2, "lowest_plasma_frequency_eV": 2.33, "highest_plasma_frequency_eV": 3.44, "resistivity_times_mean_free_path_along_best_axis_1e-16_ohm_m2": 16.5, "resistivity_times_mean_free_path_along_worst_axis_1e-16_ohm_m2": 28.5}, "structure": {"cell": {"a": 5.465, "c": 8.244}, "sites": [["Ti", "4f", "1/3", "2/3", 0.0616], ["Nb", "6h", 0.8307, 0.6614, 0.25], ["Ru", "2a", 0, 0, 0]], "relaxed_in": "r²SCAN", "starting_structure": "a guess, made by putting other elements into a known structure and scaling its cell"}, "ground_state": {"method": "r²SCAN", "program": "dft", "energy_above_hull_meV_per_atom": 225, "magnetic_order": "none"}, "notes_on_the_results": {"notes": ["The plasma frequency is 3.44 eV in the ab plane and 2.33 along c, with a root mean square of 3.11. On their own k-mesh, these sums have 0.53 states per eV and atom at the Fermi level.", "The resistivity times λ is 16.5 × 10⁻¹⁶ Ω m² in the ab plane and 28.5 along c, with a harmonic mean of 19.2."]}, "run_times": {"this_property": ["r²SCAN single point with band energies (12 atoms, 245 k-points, bands at 48 k-points): 17 s on 4 vCPUs (AMD EPYC).", "r²SCAN single point with band energies, 4 runs (12 atoms, 245 k-points): from 9 s (bands at 95 k-points) to 26 s (bands at 320 k-points) on 16 vCPUs, summing to 77 s.", "BoltzTraP2, band interpolation and Boltzmann transport, 3 runs (12 atoms): from 4 s (16 bands, 48 irreducible k-points) to 4 s (13 bands, 198 irreducible k-points) on 4 vCPUs (AMD EPYC), summing to 12 s.", "Together these used 22 vCPU-minutes."]}}